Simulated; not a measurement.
{"formula": "Rh5Be7", "space_group": "Immm", "property": "Bader charges", "method": {"name": "r²SCAN, with Bader's analysis of the density", "program": "our DFT code", "known_error": "In our tests on over 100 crystals, our DFT code's and VASP's mean charges of an element differed by 0.01 e in the median, and by about 0.3 e at most, in perchlorates, where our DFT code's match a calculation with all the electrons."}, "notes": ["Sites are numbered by element in the order of the structure's list, and are given only where an element's atoms differ by 0.05 e or more.", "A Bader charge is not an oxidation state: in a salt it's usually smaller, and in an alloy it also counts how the atoms share the space.", "Our own script averages the atoms' charges, and gives any maximum of the density on a bond between two like atoms of a non-metal or metalloid to those atoms.", "Electrons between the atoms, as in an electride, count as an atom's unless the density has a maximum there."], "structure": {"cell": {"a": 3.832, "b": 5.599, "c": 11.43}, "sites": [["Rh", "2a", 0, 0, 0], ["Rh", "4i", 0, 0, 0.3571], ["Rh", "4j", 0.5, 0, 0.1726], ["Be", "2d", 0.5, 0, 0.5], ["Be", "4h", 0, 0.2802, 0.5], ["Be", "8l", 0, 0.2382, 0.1723]], "relaxed_in": "r²SCAN", "starting_structure": "a guess, made by putting other elements into another crystal's structure, and relaxing or resizing it with learned potentials"}, "values": {"mean_charges_e": {"Rh": -2.14, "Be": 1.53}, "charges_of_unlike_sites_e": {"Rh1": -2.02, "Rh2": -2.25, "Rh3": -2.08, "Be1": 1.37, "Be2": 1.56, "Be3": 1.55}, "mean_basin_volumes_Å3": {"Rh": 21.3, "Be": 2.3}}, "ground_state": {"method": "r²SCAN", "program": "our DFT code", "energy_above_hull_meV_per_atom": 1, "magnetic_order": "none"}, "run_times": {"this_property": ["Our DFT code, r²SCAN single point with Bader charges (12 atoms, 648 k-points): 55 s on 4 vCPUs (Intel Xeon)."]}}